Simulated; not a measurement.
{"formula": "La11Ni4Sn6", "space_group": "C2/m", "property": "orbital make-up of the electronic states", "method": {"name": "r²SCAN, with Löwdin's projections of the states", "program": "our DFT code", "known_error": "In our tests on 61 crystals, our DFT code and VASP agreed within 0.05 eV on a centre and 1 point on a share nine times in ten, but another choice of orbitals often changes a share by 10 to 60% of itself, and typically moves a centre by 0.1 eV, or by 0.3 for an early metal's d and 0.7 for a metal's p."}, "notes": ["Our DFT code projects the states on free atoms' orbitals, made orthogonal by Löwdin's method, and our own script averages over energy, so counts and shares are approximate.", "A shell's centre is the mean energy of the middle 80% of its filled states, over all its element's atoms, and its marks are the means around their 10% and 90% points. Its count includes its share of the bonds, so a formally empty shell has one too.", "Energies are from the Fermi level, and states are counted down to −12 eV, or −17 for La 5d, Sn 5s and Sn 5p. A shell may have gaps between its marks, so its centre is a mean and needn't be a level. Weight in a distant band can pull a mark far out, and the centre too.", "Densities of states are of both spins, and are converged to about 5%, except beside narrow peaks and in dips. Those at the Fermi level are averaged over about 0.1 eV, so beside a steep edge they take in its tail.", "The rest of the states lies in shells that aren't named, such as most elements' outer s, or in no orbital, as between the atoms. Most metals' empty p shells aren't projected on, so their neighbours' counts and shares take in part of that weight.", "The d shell of La is wide enough to take in part of the neighbours' states, so its weight in the filled states and at the Fermi level can be too high.", "The f shell of La is empty in the free atom, so its count is mixed in from other states, and its weight in the filled states and at the Fermi level depends much on the projection.", "These states are calculated without spin–orbit coupling, which would split Sn 5p."], "structure": {"cell": {"a": 19.156, "b": 4.596, "c": 14.777, "beta": 106.74}, "sites": [["La", "2a", 0, 0, 0], ["La", "4i", 0.0933, 0, 0.285], ["La", "4i", 0.1497, 0, 0.8568], ["La", "4i", 0.211, 0, 0.6002], ["La", "4i", 0.3375, 0, 0.9213], ["La", "4i", 0.4533, 0, 0.38], ["Ni", "4i", 0.0561, 0, 0.4762], ["Ni", "4i", 0.246, 0, 0.0428], ["Sn", "4i", 0.2582, 0, 0.2322], ["Sn", "4i", 0.3695, 0, 0.5501], ["Sn", "4i", 0.4843, 0, 0.1507]], "relaxed_in": "r²SCAN", "starting_structure": "a guess, made by putting other elements into another crystal's structure, and relaxing or resizing it with learned potentials"}, "values": {"filled_shells": {"La 5d": {"electrons_per_atom": 2.1, "centre_eV": -1.68, "lower_mark_eV": -4.9, "upper_mark_eV": -0.4}, "La 4f": {"electrons_per_atom": 0.1, "centre_eV": -1.28, "lower_mark_eV": -3.1, "upper_mark_eV": -0.3}, "Ni 3d": {"electrons_per_atom": 8.8, "centre_eV": -1.72, "lower_mark_eV": -2.4, "upper_mark_eV": -0.8}, "Sn 5s": {"electrons_per_atom": 1.4, "centre_eV": -7.05, "lower_mark_eV": -7.5, "upper_mark_eV": -5.7}, "Sn 5p": {"electrons_per_atom": 3.0, "centre_eV": -1.63, "lower_mark_eV": -2.9, "upper_mark_eV": -0.6}}, "states_at_the_fermi_level_per_eV_per_atom": 0.48, "mean_states_per_eV_per_atom_in_ranges_from_the_fermi_level": {"−1.5 to 0 eV": 1.1, "−0.3 to 0 eV": 0.56, "0 to 0.3 eV": 0.73, "0 to 1.5 eV": 0.95}, "shares_at_the_fermi_level_percent": {"La 5d": 63, "Sn 5p": 10, "Ni 3d": 10, "La 4f": 5, "the rest": 11}, "states_at_the_fermi_level_per_eV_per_atom_of_its_element": {"La 5d": 0.57, "La 4f": 0.047, "Ni 3d": 0.24, "Sn 5s": 0.007, "Sn 5p": 0.17}}, "ground_state": {"method": "r²SCAN", "program": "our DFT code", "energy_above_hull_meV_per_atom": 6, "magnetic_order": "none"}, "notes_on_the_results": {"notes": ["Within 1.5 eV of the Fermi level the density of states, per eV and atom and averaged over about 0.1 eV, is highest (1.52) at −0.95 eV. It stays above half of that from −2.68 to −0.43 eV, which reaches beyond those 1.5 eV. Within 1.5 eV of the Fermi level it is lowest (0.44) at −0.05 eV."]}, "run_times": {"this_property": ["Our DFT code, r²SCAN single point with density of states (21 atoms, 192 k-points, 1,125-point k-mesh for the density of states): 5.0 min on 16 vCPUs (AMD EPYC)."]}}